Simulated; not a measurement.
{"property": "wetting of a surface by a metal: the energies of its first pseudomorphic layers", "metal": "V", "substrate": "bare ZrN(100)", "series": ["Whole layers on bare ZrN(100), by the metal", "Whole layers of V, by the substrate"], "slab": "The slab was cut from the bulk crystal, with 8 atomic layers. The lowest 2 are held at the bulk's places. Its cell has 16 atoms. ", "method": "Plane-wave PAW DFT, with a dipole correction, a 15×15 k-mesh and 0.15 eV of Gaussian smearing, from which the energies are extrapolated to none. r²SCAN+rVV10 (cutoff 510 eV) chose the structures. PBEsol (510 eV), rev-vdW-DF2 (510 eV) and RPBE (510 eV) relaxed those again wherever they give a value, with no wider search. All are on r²SCAN+rVV10's lattice. In the DFT code each final energy had a search for lower electronic states with collinear spins, which doesn't try every magnetic order. There is no spin–orbit, zero-point or thermal term, and no vibrations were calculated. The free atom is in each method's lowest state, which needn't be the real atom's.", "search": "Each layer has one atom in the face's smallest cell. It was relaxed from several symmetric places on each of the lowest stacks so far. Each method then relaxed the best again from a shifted start with no symmetry, while the other places may be saddles. The face's smallest cell allows nothing with a longer period, such as a slightly denser or looser layer, a dislocation, a ripple, or an alloy or antiferromagnetic order within a layer, any of which could lie lower. The clean face is unreconstructed too, which favours wetting where the real one reconstructs.", "definitions": "A layer's energy is the best stack's with it less the best without it, for each atom, over the unstrained bulk metal. If the first is negative, a whole layer is lower than large islands on this bare surface, so the metal wets it in equilibrium. If it's positive, this pseudomorphic layer alone doesn't wet.", "known_errors": "This method missed our own mark against measurements. In r²SCAN+rVV10 the first layer's sign gave the observed growth in 29 of 35 pairs, and wrongly said 'wets' in 1 and 'does not wet' in 5, while guessing that metals alone are wetted gets 29. Most of the latter misses are cobalt's. Real growth needn't be in equilibrium, and no nitride or carbide was among those pairs. On twelve of their own faces, metals' layers, which should be zero, were within 0.04 eV of it (about 1% of their cohesive energies). The smallest cell can hold a layer that isn't stable. ", "doubts": ["Some of these results are doubtful; see the notes after them."], "layers'_energies_over_the_bulk_metal_eV": {"layer 1": {"r²SCAN+rVV10": 0.96, "PBEsol": 1.39, "rev-vdW-DF2": 1.31, "RPBE": 1.26}, "layer 2": {"r²SCAN+rVV10": -0.38, "PBEsol": -0.63, "rev-vdW-DF2": -0.65, "RPBE": -0.59}, "layer 3": {"r²SCAN+rVV10": 0.01, "PBEsol": 0.12, "rev-vdW-DF2": 0.09, "RPBE": 0.03}}, "agreement_on_the_sign": {"layer 1": "all 4 methods agree", "layer 2": "all 4 methods agree", "layer 3": "too close to tell, as a value is within 0.04 eV of zero"}, "first_layer's_change_of_the_surface_energy_J_per_m2": {"r²SCAN+rVV10": 1.47, "PBEsol": 2.13, "rev-vdW-DF2": 2.0, "RPBE": 1.93}, "first_layer's_binding_against_free_atoms_eV": {"r²SCAN+rVV10": 3.95, "PBEsol": 4.58, "rev-vdW-DF2": 4.26, "RPBE": 3.57}, "free_atom's_unpaired_electrons": {"r²SCAN+rVV10": 5.0, "PBEsol": 5.0, "rev-vdW-DF2": 5.0, "RPBE": 5.0}, "bulk_metal_cohesive_energy_eV": {"r²SCAN+rVV10": 4.91, "PBEsol": 5.97, "rev-vdW-DF2": 5.56, "RPBE": 4.83}, "in_r²SCAN+rVV10": {"surface_cell_ang": [[2.693, -1.795], [1.795, 2.693]], "bulk_metal": "bcc, with a = 2.975 Å", "principal_strains_of_the_layers_percent": {"against its own bcc (100)": [8.8, 8.8]}, "clean_slab": {"work_function_eV": 2.23}, "with 1 layer": {"neighbours_beneath_from_the_first_layer_up": ["1 N at 2.02 Å, and straight above N at a depth of 2.02 Å"], "top_layer's_other_places_over_this_one_eV": {"2 N at 2.80 Å and 2 Zr at 2.86 Å": 1.41, "1 Zr at 3.01 Å, and straight above Zr at a depth of 3.01 Å": 1.59}, "bader_charges_from_the_first_layer_up_e": [0.14], "Hirshfeld_moments_from_the_first_layer_up_muB": [2.76], "top_layer's_d_band_centre_within_-10_to_8_eV_of_the_Fermi_level_eV": 1.23, "work_function_eV": 3.25, "atoms_ang": ["Zr 0.000 0.000 2.000", "N 2.244 0.449 2.000", "N 0.000 0.000 4.289", "Zr 2.244 0.449 4.289", "Zr 0.000 0.000 6.573", "N 2.244 0.449 6.594", "N 0.000 0.000 8.848", "Zr 2.244 0.449 8.887", "Zr 0.000 0.000 11.152", "N 2.244 0.449 11.158", "N 0.000 0.000 13.464", "Zr 2.244 0.449 13.417", "Zr 0.000 0.000 15.772", "N 2.244 0.449 15.753", "Zr 2.244 0.449 18.097", "N 0.000 0.000 17.926", "V 0.000 0.000 19.948"]}, "with 2 layers": {"neighbours_beneath_from_the_first_layer_up": ["1 N at 2.02 Å, and straight above N at a depth of 2.02 Å", "4 V at 2.53 Å, and straight above Zr at a depth of 2.98 Å"], "bader_charges_from_the_first_layer_up_e": [0.17, -0.15], "Hirshfeld_moments_from_the_first_layer_up_muB": [0.88, -1.23], "top_layer's_d_band_centre_within_-10_to_8_eV_of_the_Fermi_level_eV": 0.91, "work_function_eV": 4.01, "atoms_ang": ["Zr 0.000 0.000 2.000", "N 2.244 0.449 2.000", "N 0.000 0.000 4.289", "Zr 2.244 0.449 4.289", "Zr 0.000 0.000 6.575", "N 2.244 0.449 6.592", "N 0.000 0.000 8.856", "Zr 2.244 0.449 8.882", "Zr 0.000 0.000 11.160", "N 2.244 0.449 11.152", "N 0.000 0.000 13.464", "Zr 2.244 0.449 13.421", "Zr 0.000 0.000 15.751", "N 2.244 0.449 15.745", "Zr 2.244 0.449 18.092", "N 0.000 0.000 17.971", "V 0.000 0.000 19.987", "V 2.244 0.449 21.067"]}, "with 3 layers": {"neighbours_beneath_from_the_first_layer_up": ["1 N at 2.01 Å, and straight above N at a depth of 2.01 Å", "4 V at 2.59 Å, and straight above Zr at a depth of 3.12 Å", "1 V at 2.52 Å and 4 V at 2.64 Å, and straight above V at a depth of 2.52 Å"], "bader_charges_from_the_first_layer_up_e": [0.18, 0.0, -0.12], "Hirshfeld_moments_from_the_first_layer_up_muB": [0.44, -1.09, 2.17], "top_layer's_d_band_centre_within_-10_to_8_eV_of_the_Fermi_level_eV": 0.87, "work_function_eV": 3.72, "atoms_ang": ["Zr 0.000 0.000 2.000", "N 2.244 0.449 2.000", "N 0.000 0.000 4.289", "Zr 2.244 0.449 4.289", "Zr 0.000 0.000 6.572", "N 2.244 0.448 6.594", "N 0.000 -0.001 8.850", "Zr 2.244 0.448 8.885", "Zr -0.001 -0.001 11.154", "N 2.243 0.448 11.155", "N -0.001 -0.002 13.460", "Zr 2.243 0.447 13.420", "Zr -0.001 -0.002 15.752", "N 2.243 0.447 15.735", "Zr 2.243 0.447 18.065", "N -0.001 -0.002 17.968", "V -0.002 -0.002 19.974", "V 2.242 0.446 21.187", "V 4.486 0.895 22.496"]}}, "notes_on_the_results": {"doubts": ["The program questioned the state or energy of the free atom in PBEsol (fractionally_occupied_shell) and the free atom in rev-vdW-DF2 (fractionally_occupied_shell)."]}, "run_times": ["r²SCAN+rVV10 relaxation of a clean slab (16 atoms): 335 s on 16 vCPUs (Intel Xeon).", "r²SCAN+rVV10 relaxation of whole layers, with the search for lower states, in the DFT code, 8 runs (17 to 19 atoms): 234 to 1,318 s each on 16 vCPUs (AMD EPYC, Intel Xeon).", "r²SCAN+rVV10 relaxation of whole layers from a shifted start, with no symmetry, in the DFT code, 7 runs (17 to 19 atoms): 238 to 705 s each on 16 vCPUs (AMD EPYC, Intel Xeon).", "PBEsol relaxation of a clean slab (16 atoms): 60 s on 16 vCPUs (Intel Xeon).", "PBEsol relaxation of whole layers, with the search for lower states, in the DFT code, 3 runs (17 to 19 atoms): 82 to 355 s each on 16 vCPUs (AMD EPYC, Intel Xeon).", "PBEsol relaxation of whole layers from a shifted start, with no symmetry, in the DFT code, 3 runs (17 to 19 atoms): 77 to 232 s each on 16 vCPUs (AMD EPYC, Intel Xeon).", "rev-vdW-DF2 relaxation of a clean slab (16 atoms): 21 s on 16 vCPUs (AMD EPYC).", "rev-vdW-DF2 relaxation of whole layers, with the search for lower states, in the DFT code, 3 runs (17 to 19 atoms): 88 to 582 s each on 16 vCPUs (AMD EPYC, Intel Xeon).", "rev-vdW-DF2 relaxation of whole layers from a shifted start, with no symmetry, in the DFT code, 3 runs (17 to 19 atoms): 137 to 298 s each on 16 vCPUs (Intel Xeon).", "RPBE relaxation of a clean slab (16 atoms): 52 s on 16 vCPUs (Intel Xeon).", "RPBE relaxation of whole layers, with the search for lower states, in the DFT code, 3 runs (17 to 19 atoms): 71 to 862 s each on 16 vCPUs (AMD EPYC, Intel Xeon).", "RPBE relaxation of whole layers from a shifted start, with no symmetry, in the DFT code, 3 runs (17 to 19 atoms): 72 to 219 s each on 16 vCPUs (AMD EPYC, Intel Xeon).", "r²SCAN+rVV10 single point of a clean slab, with the search for lower states, in the DFT code (16 atoms): 161 s on 16 vCPUs (AMD EPYC).", "r²SCAN+rVV10 states of a free atom in the DFT code (1 atoms): 96 s on 8 vCPUs (AMD EPYC).", "r²SCAN+rVV10 relaxation of a bulk metal in the DFT code (1 atoms): 13 s on 8 vCPUs (AMD EPYC).", "PBEsol single point of a clean slab, with the search for lower states, in the DFT code (16 atoms): 219 s on 16 vCPUs (Intel Xeon).", "PBEsol states of a free atom in the DFT code (1 atoms): 27 s on 8 vCPUs (AMD EPYC).", "PBEsol relaxation of a bulk metal in the DFT code (1 atoms): 10 s on 8 vCPUs (AMD EPYC).", "rev-vdW-DF2 single point of a clean slab, with the search for lower states, in the DFT code (16 atoms): 340 s on 16 vCPUs (Intel Xeon).", "rev-vdW-DF2 states of a free atom in the DFT code (1 atoms): 82 s on 8 vCPUs (AMD EPYC).", "rev-vdW-DF2 relaxation of a bulk metal in the DFT code (1 atoms): 11 s on 8 vCPUs (AMD EPYC).", "RPBE single point of a clean slab, with the search for lower states, in the DFT code (16 atoms): 247 s on 16 vCPUs (Intel Xeon).", "RPBE states of a free atom in the DFT code (1 atoms): 34 s on 8 vCPUs (AMD EPYC).", "RPBE relaxation of a bulk metal in the DFT code (1 atoms): 10 s on 8 vCPUs (AMD EPYC)."]}